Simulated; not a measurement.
{"formula": "BaRu3Ge6", "space_group": "Cmcm", "property": "orbital make-up of the electronic states", "method": {"name": "r²SCAN, with Löwdin's projections of the states", "program": "our DFT code", "known_error": "In our tests on 61 crystals, our DFT code and VASP agreed within 0.05 eV on a centre and 1 point on a share nine times in ten, but another choice of orbitals often changes a share by 10 to 60% of itself, and typically moves a centre by 0.1 eV, or by 0.3 for an early metal's d and 0.7 for a metal's p."}, "notes": ["Our DFT code projects the states on free atoms' orbitals, made orthogonal by Löwdin's method, and our own script averages over energy, so counts and shares are approximate.", "A shell's centre is the mean energy of the middle 80% of its filled states, over all its element's atoms, and its marks are the means around their 10% and 90% points. Its count includes its share of the bonds, so a formally empty shell has one too.", "Energies are from the Fermi level, and states are counted down to −12 eV, or −17 for Ba 5p, Ge 4s and Ge 4p. A shell may have gaps between its marks, so its centre is a mean and needn't be a level. Weight in a distant band can pull a mark far out, and the centre too.", "Densities of states are of both spins, and are converged to about 5%, except beside narrow peaks and in dips. Those at the Fermi level are averaged over about 0.1 eV, so beside a steep edge they take in its tail.", "The rest of the states lies in shells that aren't named, such as most elements' outer s, or in no orbital, as between the atoms. Most metals' empty p shells aren't projected on, so their neighbours' counts and shares take in part of that weight.", "The empty d shell of Ba is projected on for the shares, and not for the counts.", "The d shell of Ba is wide enough to take in part of the neighbours' states, so its weight at the Fermi level can be too high.", "These states are calculated without spin–orbit coupling, which would split Ba 5p."], "values": {"filled_shells": {"Ba 5p": {"electrons_per_atom": 5.9, "centre_eV": -13.56, "lower_mark_eV": -13.8, "upper_mark_eV": -12.6}, "Ru 4d": {"electrons_per_atom": 7.5, "centre_eV": -2.63, "lower_mark_eV": -5.8, "upper_mark_eV": -0.7}, "Ge 4s": {"electrons_per_atom": 1.5, "centre_eV": -8.44, "lower_mark_eV": -10.8, "upper_mark_eV": -3.6}, "Ge 4p": {"electrons_per_atom": 2.6, "centre_eV": -3.15, "lower_mark_eV": -7.6, "upper_mark_eV": -0.9}}, "states_at_the_fermi_level_per_eV_per_atom": 0.35, "mean_states_per_eV_per_atom_in_ranges_from_the_fermi_level": {"−1.5 to 0 eV": 0.64, "−0.3 to 0 eV": 0.53, "0 to 0.3 eV": 0.21, "0 to 1.5 eV": 0.36}, "shares_at_the_fermi_level_percent": {"Ru 4d": 58, "Ge 4p": 30, "Ba 5d": 6, "Ge 4s": 3, "the rest": 4}, "states_at_the_fermi_level_per_eV_per_atom_of_its_element": {"Ba 5d": 0.2, "Ru 4d": 0.67, "Ge 4s": 0.015, "Ge 4p": 0.17}}, "structure": {"cell": {"a": 7.54, "b": 24.705, "c": 4.25}, "sites": [["Ba", "4c", 0, 0.0906, 0.25], ["Ru", "4c", 0, 0.5388, 0.25], ["Ru", "8g", 0.1948, 0.7136, 0.25], ["Ge", "4c", 0, 0.2526, 0.25], ["Ge", "4c", 0, 0.6353, 0.25], ["Ge", "8g", 0.1796, 0.8184, 0.25], ["Ge", "8g", 0.1831, 0.4526, 0.25]], "relaxed_in": "r²SCAN", "starting_structure": "a guess, made by putting other elements into another crystal's structure, and relaxing or resizing it with learned potentials"}, "ground_state": {"method": "r²SCAN", "program": "our DFT code", "energy_above_hull_meV_per_atom": 84, "magnetic_order": "none"}, "notes_on_the_results": {"notes": ["Within 1.5 eV of the Fermi level the density of states, per eV and atom and averaged over about 0.1 eV, is highest (0.91) at −1.05 eV. Within 1.5 eV of the Fermi level it is lowest (0.19) at +0.20 eV."]}, "run_times": {"this_property": ["Our DFT code, r²SCAN single point with density of states, 2 runs (20 atoms, 200 k-points, 1,296-point k-mesh for the density of states): 2.1 to 3.6 min each on 16 vCPUs (Intel Xeon).", "Of these, the runs added for the analysis of the shells (methods run: r²SCAN) used 58 vCPU-minutes.", "Of these, the runs added for the analysis of the Fermi level (methods run: r²SCAN) used 34 vCPU-minutes.", "A calculation may also rest on runs that weren't added for it."]}}